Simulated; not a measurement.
{"series": "Local modes of B_Si–Mg_Si(-1) across hosts", "what_changes": "the host", "about": "These values are gathered from the members' own records, and the series may have further members that aren't given here. A pair of members is compared in the methods that have both. The methods disagree on it if two put it in opposite orders, each by more than any stated margin, and it's otherwise too close to tell if one is within that margin. Signs are counted likewise. A percentage is null where the mean size is within the margin. Agreement between methods doesn't show that they're right.", "quantities": [{"quantity": "the harmonic wavenumber of the highest local vibrational mode of the defect's light atoms and their neighbours, in cm⁻¹", "methods_and_checks": ["Plane-wave PAW DFT in VASP, by finite displacements, in cells of 64 to 224 sites. Each method relaxes the defect itself, on one fixed lattice. A mode counts as local only outside the host's phonon bands, so a defect with none may still vibrate faster than one whose mode lies in a gap between them. Another method's value is for the mode that is highest in r²SCAN, though it may not be that method's own highest. It's r²SCAN's value times their ratio, which may be from a smaller cell or fewer k-points. A small v is a vacancy. For modes of heavier atoms, r²SCAN passed a check against 45 measured lines in semiconductors, with none in an oxide. It found no mode for one. Its harmonic values of the rest were 2.0% off on average and 9% at worst, and its changes between defects in one host were 8% off, with the right sign in 269 of the 270 that were over 3%. HSE06 was about 2% off, and PBEsol and RPBE 3 to 4% too low."], "members": [{"member": "4H-SiC", "note": "In r²SCAN it lies in the gap between the host's phonon bands, from 627 to 740 cm⁻¹. It's mostly a motion of the atoms about the light ones. Its spin is undecided.", "r²SCAN": 706.0, "HSE06": 720.0, "PBEsol": 711.0, "RPBE": 714.0}, {"member": "α-quartz SiO₂", "note": "In r²SCAN it lies 13% above the host's phonon bands. The light atom with the largest share is B (55%), which is nearest to O at 1.36 Å and O at 1.36 Å.", "r²SCAN": 1381.0, "HSE06": 1407.0, "PBEsol": 1369.0, "RPBE": 1343.0}], "agreement": {"margin": 10.0, "all methods": {"on_each_member's_sign": {"agree": 2, "disagree": 0}, "on_each_pair's_order": {"agree": 1, "disagree": 0}}, "HSE06 against r²SCAN": {"on_each_member's_sign": {"agree": 2, "disagree": 0}, "on_each_pair's_order": {"agree": 1, "disagree": 0}, "mean_difference": 20.0, "mean_absolute_difference_as_percent_of_the_mean_size": 1.9, "mean_absolute_difference_in_changes_between_members_as_percent_of_their_mean_size": 1.8}, "PBEsol against r²SCAN": {"on_each_member's_sign": {"agree": 2, "disagree": 0}, "on_each_pair's_order": {"agree": 1, "disagree": 0}, "mean_difference": -3.5, "mean_absolute_difference_as_percent_of_the_mean_size": 0.8, "mean_absolute_difference_in_changes_between_members_as_percent_of_their_mean_size": 2.5}, "RPBE against r²SCAN": {"on_each_member's_sign": {"agree": 2, "disagree": 0}, "on_each_pair's_order": {"agree": 1, "disagree": 0}, "mean_difference": -15.0, "mean_absolute_difference_as_percent_of_the_mean_size": 2.2, "mean_absolute_difference_in_changes_between_members_as_percent_of_their_mean_size": 6.8}}}]}